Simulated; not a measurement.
{"series": "Slip in wurtzite AlN", "what_changes": "the fault or slip", "about": "These values are gathered from the members' own records, and the series may have further members that aren't given here. A pair of members is compared in the methods that have both. The methods disagree on it if two put it in opposite orders, each by more than any stated margin, and it's otherwise too close to tell if one is within that margin. Signs are counted likewise. A percentage is null where the mean size is within the margin. Agreement between methods doesn't show that they're right.", "quantities": [{"quantity": "the highest energy on the straight path, in mJ/m²", "methods_and_checks": ["r²SCAN relaxed a member in the DFT code, with plane waves and PAW, and any other functional is a single point on that structure, scaled to its own volume but for HSE06 and TASK. The energy of slip hasn't been checked against measurements."], "members": [{"member": "slip by 1/3[-1 -1 2 3] on (1 1 -2 2)", "r2SCAN": 3942.0, "HSE06": 3964.0, "PBEsol": 3720.0, "LDA": 3898.0}, {"member": "slip by 1/3[-1 2 -1 0] on (1 0 -1 0)", "r2SCAN": 2767.0, "HSE06": 2760.0, "PBEsol": 2468.0, "LDA": 2570.0}, {"member": "slip by 1/3[-1 2 -1 0] on (1 0 -1 0), between its closer planes", "r2SCAN": 4248.0, "HSE06": 4291.0, "PBEsol": 4043.0, "LDA": 4239.0}, {"member": "slip by 1/3[1 -1 0 0] on (0 0 0 1), in the glide set", "r2SCAN": 2485.0, "HSE06": 2501.0, "PBEsol": 2358.0, "LDA": 2485.0}, {"member": "slip by 1/3[2 -1 -1 0] on (0 0 0 1), in the shuffle set", "r2SCAN": 2866.0, "HSE06": 2867.0, "PBEsol": 2575.0, "LDA": 2684.0}, {"member": "slip by [0 0 0 1] on (1 0 -1 0)", "note": "A relaxation ended before it had converged. On the straight path the crystal came apart at 0.38, 0.44 and 0.50 of the vector, so the energy there is that of two constrained faces, and no barrier to slip.", "r2SCAN": 5402.0, "HSE06": 5327.0, "PBEsol": 5184.0, "LDA": 5496.0}], "agreement": {"margin": 5.0, "all methods": {"on_each_member's_sign": {"agree": 6, "disagree": 0}, "on_each_pair's_order": {"agree": 15, "disagree": 0}}, "HSE06 against r2SCAN": {"on_each_member's_sign": {"agree": 6, "disagree": 0}, "on_each_pair's_order": {"agree": 15, "disagree": 0}, "mean_difference": 0.0, "mean_absolute_difference_as_percent_of_the_mean_size": 0.8, "mean_absolute_difference_in_changes_between_members_as_percent_of_their_mean_size": 3.4}, "PBEsol against r2SCAN": {"on_each_member's_sign": {"agree": 6, "disagree": 0}, "on_each_pair's_order": {"agree": 15, "disagree": 0}, "mean_difference": -227.0, "mean_absolute_difference_as_percent_of_the_mean_size": 6.3, "mean_absolute_difference_in_changes_between_members_as_percent_of_their_mean_size": 5.6}, "LDA against r2SCAN": {"on_each_member's_sign": {"agree": 6, "disagree": 0}, "on_each_pair's_order": {"agree": 15, "disagree": 0}, "mean_difference": -56.3, "mean_absolute_difference_as_percent_of_the_mean_size": 2.4, "mean_absolute_difference_in_changes_between_members_as_percent_of_their_mean_size": 10.1}}}, {"quantity": "the highest energy on the path that relaxes sideways, in mJ/m²", "methods_and_checks": ["r²SCAN relaxed a member in the DFT code, with plane waves and PAW, and any other functional is a single point on that structure, scaled to its own volume but for HSE06 and TASK. The energy of slip hasn't been checked against measurements."], "members": [{"member": "slip by 1/3[-1 -1 2 3] on (1 1 -2 2)", "r2SCAN": 3796.0, "HSE06": 3808.0, "PBEsol": 3606.0, "LDA": 3784.0}, {"member": "slip by 1/3[-1 2 -1 0] on (1 0 -1 0), between its closer planes", "r2SCAN": 3831.0, "HSE06": 3858.0, "PBEsol": 3684.0, "LDA": 3872.0}, {"member": "slip by 1/3[2 -1 -1 0] on (0 0 0 1), in the shuffle set", "r2SCAN": 2752.0, "HSE06": 2754.0, "PBEsol": 2469.0, "LDA": 2572.0}], "agreement": {"margin": 5.0, "all methods": {"on_each_member's_sign": {"agree": 3, "disagree": 0}, "on_each_pair's_order": {"agree": 3, "disagree": 0}}, "HSE06 against r2SCAN": {"on_each_member's_sign": {"agree": 3, "disagree": 0}, "on_each_pair's_order": {"agree": 3, "disagree": 0}, "mean_difference": 13.7, "mean_absolute_difference_as_percent_of_the_mean_size": 0.4, "mean_absolute_difference_in_changes_between_members_as_percent_of_their_mean_size": 2.3}, "PBEsol against r2SCAN": {"on_each_member's_sign": {"agree": 3, "disagree": 0}, "on_each_pair's_order": {"agree": 3, "disagree": 0}, "mean_difference": -207.0, "mean_absolute_difference_as_percent_of_the_mean_size": 6.0, "mean_absolute_difference_in_changes_between_members_as_percent_of_their_mean_size": 12.6}, "LDA against r2SCAN": {"on_each_member's_sign": {"agree": 3, "disagree": 0}, "on_each_pair's_order": {"agree": 3, "disagree": 0}, "mean_difference": -50.3, "mean_absolute_difference_as_percent_of_the_mean_size": 2.2, "mean_absolute_difference_in_changes_between_members_as_percent_of_their_mean_size": 20.5}}}]}